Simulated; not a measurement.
{"series": "Local modes of O_As–H_i in zinc-blende AlAs, by charge", "what_changes": "the charge", "about": "These values are gathered from the members' own records, and the series may have further members that aren't given here. A pair of members is compared in the methods that have both. The methods disagree on it if two put it in opposite orders, each by more than any stated margin, and it's otherwise too close to tell if one is within that margin. Signs are counted likewise. A percentage is null where the mean size is within the margin. Agreement between methods doesn't show that they're right.", "quantities": [{"quantity": "the harmonic wavenumber of the highest local vibrational mode of the defect's light atoms and their neighbours, in cm⁻¹", "methods_and_checks": ["Plane-wave PAW DFT in VASP, by finite displacements, in cells of 64 to 224 sites. Each method relaxes the defect itself, on one fixed lattice. A mode counts as local only outside the host's phonon bands, so a defect with none may still vibrate faster than one whose mode lies in a gap between them. Another method's value is for the mode that is highest in r²SCAN, though it may not be that method's own highest. It's r²SCAN's value times their ratio, which may be from a smaller cell or fewer k-points. A small v is a vacancy. For modes of H, r²SCAN passed a check against 43 measured lines, mostly stretches, in Si, Ge, III–V and II–VI compounds and oxides. Taking the anharmonic fundamental where one is given, it was 3.3% off on average and 12% at worst, and its changes between defects in one host were 15% off, with the right sign in all 61 that were over 3%. Ten of those stretches have only a harmonic value, which was 5% too high on average. With the same anharmonic shifts, HSE06 was about 4% off (mostly too high), PBEsol 6% (mostly too low) and RPBE 3%."], "members": [{"member": "0", "note": "In r²SCAN it lies 301% above the host's phonon bands. The light atom with the largest share is H (98%), which is nearest to Al at 1.69 Å and Al at 1.86 Å.", "r²SCAN": 1618.0, "HSE06": 1605.0, "PBEsol": 1586.0, "RPBE": 1622.0}, {"member": "+2", "note": "In r²SCAN it lies 765% above the host's phonon bands. The light atom with the largest share is H (94%), which is nearest to O at 0.98 Å.", "r²SCAN": 3493.0, "HSE06": 3581.0, "PBEsol": 3309.0, "RPBE": 3395.0}], "agreement": {"margin": 10.0, "all methods": {"on_each_member's_sign": {"agree": 2, "disagree": 0}, "on_each_pair's_order": {"agree": 1, "disagree": 0}}, "HSE06 against r²SCAN": {"on_each_member's_sign": {"agree": 2, "disagree": 0}, "on_each_pair's_order": {"agree": 1, "disagree": 0}, "mean_difference": 37.5, "mean_absolute_difference_as_percent_of_the_mean_size": 2.0, "mean_absolute_difference_in_changes_between_members_as_percent_of_their_mean_size": 5.4}, "PBEsol against r²SCAN": {"on_each_member's_sign": {"agree": 2, "disagree": 0}, "on_each_pair's_order": {"agree": 1, "disagree": 0}, "mean_difference": -108.0, "mean_absolute_difference_as_percent_of_the_mean_size": 4.2, "mean_absolute_difference_in_changes_between_members_as_percent_of_their_mean_size": 8.1}, "RPBE against r²SCAN": {"on_each_member's_sign": {"agree": 2, "disagree": 0}, "on_each_pair's_order": {"agree": 1, "disagree": 0}, "mean_difference": -47.0, "mean_absolute_difference_as_percent_of_the_mean_size": 2.0, "mean_absolute_difference_in_changes_between_members_as_percent_of_their_mean_size": 5.4}}}]}